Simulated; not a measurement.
{"series": "Selective deposition: Ru(acac)₂(CO)₂ [bis(acetylacetonato)dicarbonylruthenium] on a layer of aniline on each surface", "what_changes": "the surface", "about": "These values are gathered from the members' own records, and the series may have further members that aren't given here. A pair of members is compared in the methods that have both. The methods disagree on it if two put it in opposite orders, each by more than any stated margin, and it's otherwise too close to tell if one is within that margin. Signs are counted likewise. A percentage is null where the mean size is within the margin. Agreement between methods doesn't show that they're right.", "quantities": [{"quantity": "the whole precursor's adsorption energy on the full layer, in eV", "methods_and_checks": ["Plane-wave PAW DFT on slabs in the DFT code. Learned potentials proposed the structures, r²SCAN+rVV10 converged them, and any other method is a single point on those. Energies have no zero-point terms. Each member has the fastest of its searched reactions, by transition-state theory at 250 °C and 10 Pa, so the sort can change along the series. A product can fall back until its by-product leaves, or until a further step uses it up, which is assumed to take a second. An H atom that splits off an arriving molecule on a metal is assumed not to return. The layer is one packing in a small periodic cell, on an ideal slab, and a missing molecule repeats in every cell. A real layer has a range of gaps, and boundaries and dirt, and can spread aside to make room. A co-reactant can also change it, as by hydrolysing a silane's remaining ligands. So these numbers don't say whether a real film grows. No barrier in a layer has been checked against a measurement. Forty cases on layers were searched again, from another seed and with twice the effort. In r²SCAN+rVV10, 76 bound states moved by 0.06 eV on average (5% of the binding), and three were lower by 0.2 to 0.9 eV. 126 reactions' tops moved by 0.15 eV (13% of their mean distance from the gas's level): 12 were lower by 0.2 to 1.3 eV, and 14 higher by 0.2 to 1.0. So the fastest rate at 250 °C moved over a hundredfold on 17 of 75 faces. Both searches share their potentials and their rules for sites, and can miss the same path. These are calculated steps on ideal slabs, and no forecast of whether or where a film grows, even where the methods agree. A rule that we built on such steps called 22 of 50 published cases of selective deposition rightly (44%), where always saying “no selectivity” gets 25."], "members": [{"member": "bare Ru(0001)", "r²SCAN+rVV10": -2.62, "rev-vdW-DF2": -1.95, "optB88-vdW": -2.05}, {"member": "bare TiN(100)", "r²SCAN+rVV10": -0.63, "rev-vdW-DF2": -0.53, "optB88-vdW": -0.8}]}, {"quantity": "the energy of the fastest reaction's top on the full layer, from the reactants, in eV"}, {"quantity": "the whole precursor's adsorption energy on the layer with one molecule missing, in eV", "methods_and_checks": ["Plane-wave PAW DFT on slabs in the DFT code. Learned potentials proposed the structures, r²SCAN+rVV10 converged them, and any other method is a single point on those. Energies have no zero-point terms. Each member has the fastest of its searched reactions, by transition-state theory at 250 °C and 10 Pa, so the sort can change along the series. A product can fall back until its by-product leaves, or until a further step uses it up, which is assumed to take a second. An H atom that splits off an arriving molecule on a metal is assumed not to return. The layer is one packing in a small periodic cell, on an ideal slab, and a missing molecule repeats in every cell. A real layer has a range of gaps, and boundaries and dirt, and can spread aside to make room. A co-reactant can also change it, as by hydrolysing a silane's remaining ligands. So these numbers don't say whether a real film grows. No barrier in a layer has been checked against a measurement. Forty cases on layers were searched again, from another seed and with twice the effort. In r²SCAN+rVV10, 76 bound states moved by 0.06 eV on average (5% of the binding), and three were lower by 0.2 to 0.9 eV. 126 reactions' tops moved by 0.15 eV (13% of their mean distance from the gas's level): 12 were lower by 0.2 to 1.3 eV, and 14 higher by 0.2 to 1.0. So the fastest rate at 250 °C moved over a hundredfold on 17 of 75 faces. Both searches share their potentials and their rules for sites, and can miss the same path. These are calculated steps on ideal slabs, and no forecast of whether or where a film grows, even where the methods agree. A rule that we built on such steps called 22 of 50 published cases of selective deposition rightly (44%), where always saying “no selectivity” gets 25."], "members": [{"member": "bare Ru(0001)", "r²SCAN+rVV10": -3.15, "rev-vdW-DF2": -2.5, "optB88-vdW": -2.62}, {"member": "bare TiN(100)", "r²SCAN+rVV10": -0.86, "rev-vdW-DF2": -0.64, "optB88-vdW": -1.05}]}, {"quantity": "the energy of the fastest reaction's top on the layer with one molecule missing, from the reactants, in eV"}]}